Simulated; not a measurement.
{"series": "The ideal strength of fcc crystals in shear on (1 1 0) along [0 0 1]", "what_changes": "the crystal", "about": "These values are gathered from the members' own records, and the series may have further members that aren't given here. A pair of members is compared in the methods that have both. The methods disagree on it if two put it in opposite orders, each by more than any stated margin, and it's otherwise too close to tell if one is within that margin. Signs are counted likewise. A percentage is null where the mean size is within the margin. Agreement between methods doesn't show that they're right.", "quantities": [{"quantity": "the peak stress, in GPa", "methods_and_checks": ["The ideal strength is the first peak of the true stress against the engineering strain, along a path that keeps the cell's periodicity and the symmetry that the load leaves. It is an upper bound for a crystal with no defects, and real ones usually fail far below it. Each functional followed its own path in VASP 6.6.1 (a patched build). On the cases calculated so far, the main method missed its check against published measurements, most of them taken from abstracts or at second hand: a crystal's lowest limit in shear differed from the stress at an indenter's first pop-in by 38% (1.9 GPa) at the median of 22 crystals, and was the higher in 12, and the order was right in 83% of the pairs whose measurements differ by over 30%."], "members": [{"member": "fcc Al", "note": "In r²SCAN the path becomes unstable at about 20.3% strain and 8.59 GPa, which is 84% of its highest stress, by a soft phonon at q = (0, 0, 1). Beyond that the crystal would leave this path. It may fail there, or turn into a less symmetric form that carries more, which wasn't followed.", "r2SCAN": 10.3, "PBEsol": 8.57, "RPBE": 7.43}, {"member": "fcc Ni", "note": "In PBEsol the path becomes unstable at about 17.1% strain and 22.7 GPa, which is 73% of its highest stress, by a long elastic wave that runs along about (0, -1, 0) in x, y and z and moves the atoms along (-0.6, 0, -0.8). Beyond that the crystal would leave this path. It may fail there, or turn into a less symmetric form that carries more, which wasn't followed.", "PBEsol": 31.0, "r2SCAN": 30.8, "RPBE": 24.8}, {"member": "fcc Cu", "note": "In r²SCAN the path becomes unstable at about 16.8% strain and 13.3 GPa, which is 81% of its highest stress, by a long elastic wave that runs along about (-0.7, -0.7, 0.3) in x, y and z and moves the atoms along (-0.6, 0.1, -0.8). Beyond that the crystal would leave this path. It may fail there, or turn into a less symmetric form that carries more, which wasn't followed.", "r2SCAN": 16.4, "PBEsol": 16.9, "RPBE": 13.0}, {"member": "fcc Ru", "note": "In r²SCAN the path becomes unstable at about 5.4% strain and 13.8 GPa, which is 31% of its highest stress, by a soft phonon at q = (0, 0, 1). Beyond that the crystal would leave this path. It may fail there, or turn into a less symmetric form that carries more, which wasn't followed.", "r2SCAN": 44.6, "PBEsol": 46.9, "RPBE": 39.8}, {"member": "fcc Rh", "note": "In r²SCAN the path becomes unstable at about 13.6% strain and 23.6 GPa, which is 72% of its highest stress, by a soft phonon at q = (0.5, -0.5, 0). Beyond that the crystal would leave this path. It may fail there, or turn into a less symmetric form that carries more, which wasn't followed. At the highest stress, r²SCAN has a state with moments of up to 0.54 μB that is 5.7 meV an atom lower. On the same structure its stress is about 30.2 GPa, against 32.9 without spin.", "r2SCAN": 32.9, "PBEsol": 36.1, "RPBE": 29.1}, {"member": "fcc Ag", "note": "In r²SCAN the path becomes unstable at about 14.2% strain and 5.51 GPa, which is 79% of its highest stress, by a long elastic wave that runs along about (0, -1, 0) in x, y and z and moves the atoms along (0.6, 0, 0.8). Beyond that the crystal would leave this path. It may fail there, or turn into a less symmetric form that carries more, which wasn't followed.", "r2SCAN": 6.93, "PBEsol": 8.37, "RPBE": 5.65}, {"member": "fcc Ir", "note": "In r²SCAN the path becomes unstable at about 10.8% strain and 27.7 GPa, which is 68% of its highest stress, by a soft phonon at q = (0.5, -0.5, 0). Beyond that the crystal would leave this path. It may fail there, or turn into a less symmetric form that carries more, which wasn't followed.", "r2SCAN": 40.6, "PBEsol": 42.2, "RPBE": 35.8}, {"member": "fcc Pt", "note": "In r²SCAN the path becomes unstable at about 5.4% strain and 2.63 GPa, which is 52% of its highest stress, by a long elastic wave that runs along about (0, -1, 0) in x, y and z and moves the atoms along (0.7, 0, 0.7). Beyond that the crystal would leave this path. It may fail there, or turn into a less symmetric form that carries more, which wasn't followed. r²SCAN gives the unstrained Pt moments of up to 0.41 μB, which lower it by 3 meV an atom. It isn't a ferromagnet, so that was taken as the functional's error, and its own atoms were given no moments. Pt's strength depends on the smearing. In a test of one shear in PBEsol, raising that from 0.2 to 0.35 eV raised the peak by 14%.", "r2SCAN": 5.06, "PBEsol": 7.99, "RPBE": 5.45}, {"member": "fcc Au", "note": "In r²SCAN the path becomes unstable at about 7.3% strain and 1.56 GPa, which is 74% of its highest stress, by a long elastic wave that runs along about (0, -1, 0) in x, y and z and moves the atoms along (0.6, 0, 0.8). Beyond that the crystal would leave this path. It may fail there, or turn into a less symmetric form that carries more, which wasn't followed.", "r2SCAN": 2.12, "PBEsol": 3.42, "RPBE": 1.96}], "agreement": {"margin": 0.2, "all methods": {"on_each_member's_sign": {"agree": 9, "disagree": 0}, "on_each_pair's_order": {"agree": 34, "disagree": 0, "too_close_to_tell": 2}}, "PBEsol against r2SCAN": {"on_each_member's_sign": {"agree": 9, "disagree": 0}, "on_each_pair's_order": {"agree": 35, "disagree": 0, "too_close_to_tell": 1}, "mean_difference": 1.3, "mean_absolute_difference_as_percent_of_the_mean_size": 8.0, "mean_absolute_difference_in_changes_between_members_as_percent_of_their_mean_size": 9.1}, "RPBE against r2SCAN": {"on_each_member's_sign": {"agree": 9, "disagree": 0}, "on_each_pair's_order": {"agree": 35, "disagree": 0, "too_close_to_tell": 1}, "mean_difference": -2.97, "mean_absolute_difference_as_percent_of_the_mean_size": 14.5, "mean_absolute_difference_in_changes_between_members_as_percent_of_their_mean_size": 13.6}}}, {"quantity": "the strain at the peak, in per cent", "methods_and_checks": ["The ideal strength is the first peak of the true stress against the engineering strain, along a path that keeps the cell's periodicity and the symmetry that the load leaves. It is an upper bound for a crystal with no defects, and real ones usually fail far below it. Each functional followed its own path in VASP 6.6.1 (a patched build). On the cases calculated so far, the main method missed its check against published measurements, most of them taken from abstracts or at second hand: a crystal's lowest limit in shear differed from the stress at an indenter's first pop-in by 38% (1.9 GPa) at the median of 22 crystals, and was the higher in 12, and the order was right in 83% of the pairs whose measurements differ by over 30%."], "members": [{"member": "fcc Al", "note": "In r²SCAN the path becomes unstable at about 20.3% strain and 8.59 GPa, which is 84% of its highest stress, by a soft phonon at q = (0, 0, 1). Beyond that the crystal would leave this path. It may fail there, or turn into a less symmetric form that carries more, which wasn't followed.", "r2SCAN": 31.5, "PBEsol": 31.5, "RPBE": 29.6}, {"member": "fcc Ni", "note": "In PBEsol the path becomes unstable at about 17.1% strain and 22.7 GPa, which is 73% of its highest stress, by a long elastic wave that runs along about (0, -1, 0) in x, y and z and moves the atoms along (-0.6, 0, -0.8). Beyond that the crystal would leave this path. It may fail there, or turn into a less symmetric form that carries more, which wasn't followed.", "PBEsol": 30.0, "r2SCAN": 31.5, "RPBE": 29.4}, {"member": "fcc Cu", "note": "In r²SCAN the path becomes unstable at about 16.8% strain and 13.3 GPa, which is 81% of its highest stress, by a long elastic wave that runs along about (-0.7, -0.7, 0.3) in x, y and z and moves the atoms along (-0.6, 0.1, -0.8). Beyond that the crystal would leave this path. It may fail there, or turn into a less symmetric form that carries more, which wasn't followed.", "r2SCAN": 26.4, "PBEsol": 28.0, "RPBE": 26.8}, {"member": "fcc Ru", "note": "In r²SCAN the path becomes unstable at about 5.4% strain and 13.8 GPa, which is 31% of its highest stress, by a soft phonon at q = (0, 0, 1). Beyond that the crystal would leave this path. It may fail there, or turn into a less symmetric form that carries more, which wasn't followed.", "r2SCAN": 28.0, "PBEsol": 28.0, "RPBE": 28.0}, {"member": "fcc Rh", "note": "In r²SCAN the path becomes unstable at about 13.6% strain and 23.6 GPa, which is 72% of its highest stress, by a soft phonon at q = (0.5, -0.5, 0). Beyond that the crystal would leave this path. It may fail there, or turn into a less symmetric form that carries more, which wasn't followed. At the highest stress, r²SCAN has a state with moments of up to 0.54 μB that is 5.7 meV an atom lower. On the same structure its stress is about 30.2 GPa, against 32.9 without spin.", "r2SCAN": 28.0, "PBEsol": 28.0, "RPBE": 28.0}, {"member": "fcc Ag", "note": "In r²SCAN the path becomes unstable at about 14.2% strain and 5.51 GPa, which is 79% of its highest stress, by a long elastic wave that runs along about (0, -1, 0) in x, y and z and moves the atoms along (0.6, 0, 0.8). Beyond that the crystal would leave this path. It may fail there, or turn into a less symmetric form that carries more, which wasn't followed.", "r2SCAN": 23.0, "PBEsol": 24.5, "RPBE": 24.5}, {"member": "fcc Ir", "note": "In r²SCAN the path becomes unstable at about 10.8% strain and 27.7 GPa, which is 68% of its highest stress, by a soft phonon at q = (0.5, -0.5, 0). Beyond that the crystal would leave this path. It may fail there, or turn into a less symmetric form that carries more, which wasn't followed.", "r2SCAN": 24.5, "PBEsol": 24.5, "RPBE": 24.5}, {"member": "fcc Pt", "note": "In r²SCAN the path becomes unstable at about 5.4% strain and 2.63 GPa, which is 52% of its highest stress, by a long elastic wave that runs along about (0, -1, 0) in x, y and z and moves the atoms along (0.7, 0, 0.7). Beyond that the crystal would leave this path. It may fail there, or turn into a less symmetric form that carries more, which wasn't followed. r²SCAN gives the unstrained Pt moments of up to 0.41 μB, which lower it by 3 meV an atom. It isn't a ferromagnet, so that was taken as the functional's error, and its own atoms were given no moments. Pt's strength depends on the smearing. In a test of one shear in PBEsol, raising that from 0.2 to 0.35 eV raised the peak by 14%.", "r2SCAN": 14.0, "PBEsol": 17.5, "RPBE": 16.0}, {"member": "fcc Au", "note": "In r²SCAN the path becomes unstable at about 7.3% strain and 1.56 GPa, which is 74% of its highest stress, by a long elastic wave that runs along about (0, -1, 0) in x, y and z and moves the atoms along (0.6, 0, 0.8). Beyond that the crystal would leave this path. It may fail there, or turn into a less symmetric form that carries more, which wasn't followed.", "r2SCAN": 14.0, "PBEsol": 17.5, "RPBE": 15.7}], "agreement": {"margin": 2.0, "all methods": {"on_each_member's_sign": {"agree": 9, "disagree": 0}, "on_each_pair's_order": {"agree": 24, "disagree": 0, "too_close_to_tell": 12}}, "PBEsol against r2SCAN": {"on_each_member's_sign": {"agree": 9, "disagree": 0}, "on_each_pair's_order": {"agree": 26, "disagree": 0, "too_close_to_tell": 10}, "mean_difference": 0.956, "mean_absolute_difference_as_percent_of_the_mean_size": 5.3, "mean_absolute_difference_in_changes_between_members_as_percent_of_their_mean_size": 25.9}, "RPBE against r2SCAN": {"on_each_member's_sign": {"agree": 9, "disagree": 0}, "on_each_pair's_order": {"agree": 25, "disagree": 0, "too_close_to_tell": 11}, "mean_difference": 0.178, "mean_absolute_difference_as_percent_of_the_mean_size": 4.3, "mean_absolute_difference_in_changes_between_members_as_percent_of_their_mean_size": 22.5}}}]}